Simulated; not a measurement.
{"property": "how strain changes a point defect's energies", "host": "In0.5Ga0.5As ordered in (001) planes", "formula": "InGaAs2", "defect": "Ta on a site of Ga", "symbol": "Ta_Ga", "method": "Plane-wave PAW DFT, in a supercell of 256 sites with one k-point away from Γ, Gaussian smearing of 0.01 eV and no symmetry, at 0 K and without vibrations, dispersion or spin–orbit coupling. Each charge starts from its own lowest site, structure and spin, which a search of many sites, rebonded shapes and random moves had found in r²SCAN and HSE06, without strain. HSE06 relaxed the atoms to 0.005 eV/Å without strain, and to 0.01 at each strain of the series. DD-r²SCAN and r²SCAN each moved the atoms again, without strain. Each method has its own lattice and elastic constants, and its cutoff's middle is 390 eV in HSE06, 450 eV in DD-r²SCAN and 450 eV in r²SCAN. DD-r²SCAN is a dielectric-dependent global hybrid on r²SCAN, whose 8.0% of exact exchange is the inverse of r²SCAN's optical permittivity. Each relaxed cell was searched for lower electronic states, with an open shell's net spin held. A strained one starts from the unstrained structure and magnetic order, so another form may come lower under strain. Dipoles come from the stress less the perfect supercell's, averaged over the defect's own symmetry. Charged formation energies have Kumagai and Oba's correction, with r²SCAN's static permittivity and its slope in the strain. Their dipoles take the band edge's own slope, in place of the program's estimated offset.", "known_error": "Against measurements, and as a share of their mean size, HSE06 missed the volumes of 12 dopants in Si, Ge, GaAs and diamond by 20% on average, the pressure shifts of 16 levels in Si, Ge, GaAs and InP by 19%, and the traceless dipoles of 6 defects in Si and diamond by 26%, with every clear sign right. Most of those levels' shifts are largely the band's own. No other host was checked, and so no oxide or nitride.", "definitions": "Strain and stress are positive in tension. The conventional cell's a lies along x and its b in the plane of x and y, and tensors are listed as xx, yy, zz, yz, xz and xy. The elastic dipole is minus the formation energy's slope in the strain, with the atoms' chemical potentials fixed. The relaxation volume is that energy's slope in the pressure, where 1 Å³ is 6.24 meV/GPa. It's the crystal's change of volume at a fixed number of sites. An atom's listed neighbours are only its nearest, and may leave out bonds that are over about a tenth longer. This ordered cell's [1 0 0] is zinc blende's [1 1 0]. A charged defect's values depend on where its electrons go, and have the Fermi level tied to the valence band's top unless they name the conduction band. Where a strain splits either edge, dipoles and slopes take its mean, while the series takes the highest valence state and the lowest conduction one. Under biaxial strain the crystal is a film on the named plane with a free face, and under uniaxial stress a bar along the named direction with free sides, both by linear elasticity. The values hold only for the printed form and its copies under the host's symmetry. Any form on an unlike site or along an unlike bond wasn't strained, though it can lie close in energy and have slopes of the other sign.", "notes": [], "host_crystal": {"space_group": "P-4m2", "a_b_c_Å": {"HSE06": [4.16, 4.16, 5.926], "DD-r²SCAN": [4.144, 4.144, 5.91], "r²SCAN": [4.153, 4.153, 5.922]}, "volume_per_atom_Å3": {"HSE06": 25.64, "DD-r²SCAN": 25.38, "r²SCAN": 25.54}, "bulk_modulus_GPa": {"HSE06": 64, "DD-r²SCAN": 66, "r²SCAN": 64}, "elastic_constants_in_HSE06_GPa": {"C11": 119, "C12": 24, "C13": 47, "C33": 100, "C44": 47, "C66": 25}, "band_gap_eV": {"HSE06": 0.61, "DD-r²SCAN": 0.67, "r²SCAN": 0.3}, "gap_under_pressure_meV_per_GPa": {"HSE06": 103.9, "DD-r²SCAN": 99.5, "r²SCAN": 96.0}, "dipole_to_add_per_unit_charge_for_the_conduction_band_in_HSE06_eV": [5.9, 5.9, 8.3, 0.0, 0.0, 0.0]}, "states": [{"charge": 2, "net_spin_μB": 0, "structure_in_HSE06": {"point_group_within_0.04_Å": "-42m", "in_words": "One Ta has 4 As at 2.48 Å, and lies on a site of Ga, which in the perfect crystal has 4 neighbours at a mean 2.49 Å.", "nearest_atoms_Å": ["Ta 0.00 0.00 0.00", "As 2.09 0.00 -1.34", "As 0.00 -2.09 1.34", "As -2.09 0.00 -1.34", "As 0.00 2.09 1.34"]}, "Bader_charges_and_volumes_in_HSE06": "Ta +1.57 e and 19.0 Å³; the perfect host's As -0.83 e and 31.3 Å³; the perfect host's Ga +0.83 e and 17.1 Å³; the perfect host's In +0.84 e and 22.9 Å³", "elastic_dipole_eV": {"HSE06": [6.6, 6.6, 0.6, 0.0, 0.0, 0.0], "DD-r²SCAN": [6.9, 6.9, 0.8, 0.0, 0.0, 0.0], "r²SCAN": [6.7, 6.7, 0.9, 0.0, 0.0, 0.0]}, "relaxation_volume_Å3": {"HSE06": 11.8, "DD-r²SCAN": 12.0, "r²SCAN": 12.3}, "relaxation_volume_with_the_Fermi_level_at_the_conduction_band_Å3": {"HSE06": 45.0, "DD-r²SCAN": 43.9, "r²SCAN": 43.0}, "slopes_of_the_formation_energy": {"meV_per_%_of_biaxial_strain": {"(0 0 1)": {"HSE06": -126, "DD-r²SCAN": -129, "r²SCAN": -126}}, "meV_per_%_of_strain_under_uniaxial_stress": {"[1 0 0]": {"HSE06": -61, "DD-r²SCAN": -63, "r²SCAN": -62}}}}, {"charge": 1, "net_spin_μB": 1, "structure_in_HSE06": {"point_group_within_0.04_Å": "-42m", "in_words": "One Ta has 4 As at 2.52 Å, and lies on a site of Ga, which in the perfect crystal has 4 neighbours at a mean 2.49 Å. The largest moments, in μB, are 0.78 on Ta.", "nearest_atoms_Å": ["Ta 0.00 0.00 0.00", "As 2.13 0.00 -1.34", "As 0.00 -2.13 1.34", "As -2.13 0.00 -1.34", "As 0.00 2.13 1.34"]}, "Bader_charges_and_volumes_in_HSE06": "Ta +1.46 e and 20.0 Å³", "elastic_dipole_eV": {"HSE06": [4.6, 4.6, 0.1, 0.0, 0.0, 0.0], "DD-r²SCAN": [4.9, 4.9, 0.2, 0.0, 0.0, 0.0], "r²SCAN": [4.7, 4.7, 0.3, 0.0, 0.0, 0.0]}, "relaxation_volume_Å3": {"HSE06": 7.8, "DD-r²SCAN": 8.2, "r²SCAN": 8.3}, "relaxation_volume_with_the_Fermi_level_at_the_conduction_band_Å3": {"HSE06": 24.5, "DD-r²SCAN": 24.1, "r²SCAN": 23.6}, "slopes_of_the_formation_energy": {"meV_per_%_of_biaxial_strain": {"(0 0 1)": {"HSE06": -90, "DD-r²SCAN": -95, "r²SCAN": -91}}, "meV_per_%_of_strain_under_uniaxial_stress": {"[1 0 0]": {"HSE06": -44, "DD-r²SCAN": -47, "r²SCAN": -45}}}}], "levels": [{"transition": "(+2/+1)", "above_the_valence_band_eV": {"HSE06": 0.15, "DD-r²SCAN": 0.13, "r²SCAN": 0.03}, "growth_of_its_distance_from_the_valence_band_meV_per_GPa": {"HSE06": -25, "DD-r²SCAN": -24, "r²SCAN": -25}, "growth_of_its_distance_from_the_conduction_band_meV_per_GPa": {"HSE06": 128, "DD-r²SCAN": 123, "r²SCAN": 121}}], "agreement_of_the_methods": "Each of the defect's volumes and slopes has 3 methods. Of the 10 that aren't close to zero, they agree on every sign, and their range is a median 5% of the largest size. They agree on the order of the charges' volumes.", "series_in_HSE06": {"hydrostatic_pressure": {"volume_change_%": [-1.5, 0.0, 1.5], "pressure_GPa": [1.0, 0.0, -0.92], "band_gap_eV": [0.708, 0.608, 0.509], "charge_+2": {"change_in_formation_energy_meV": [71, 0, -69], "the_same_at_the_conduction_band_meV": [271, 0, -267], "mean_distance_from_Ta_to_its_4_nearest_As_Å": [2.478, 2.485, 2.492]}, "charge_+1": {"change_in_formation_energy_meV": [48, 0, -46], "the_same_at_the_conduction_band_meV": [148, 0, -144], "mean_distance_from_Ta_to_its_4_nearest_As_Å": [2.51, 2.518, 2.526]}, "(+2/+1)_above_the_valence_band_eV": [0.124, 0.147, 0.171]}, "biaxial_strain_on_(0 0 1)": {"strain_%": [-2.0, -1.0, 0.0, 1.0, 2.0], "stress_GPa": [-2.12, -1.02, 0.0, 0.96, 1.85], "volume_change_per_unit_strain": 1.05, "band_gap_eV": [0.675, 0.645, 0.608, 0.566, 0.484], "rise_of_the_valence_top_beyond_its_mean_slope_meV": [7, 2, 0, 1, 41], "what_spin–orbit_coupling_would_add_to_that_rise_meV": [1, 0, 0, 0, -10], "charge_+2": {"change_in_formation_energy_meV": [252, 126, 0, -125, -177], "the_same_at_the_conduction_band_meV": [387, 200, 0, -209, -425], "mean_distance_from_Ta_to_its_4_nearest_As_Å": [2.474, 2.479, 2.485, 2.49, 2.496]}, "charge_+1": {"change_in_formation_energy_meV": [184, 91, 0, -89, -140], "the_same_at_the_conduction_band_meV": [251, 128, 0, -131, -264], "mean_distance_from_Ta_to_its_4_nearest_As_Å": [2.503, 2.511, 2.518, 2.526, 2.533]}, "(+2/+1)_above_the_valence_band_eV": [0.079, 0.113, 0.147, 0.183, 0.184]}, "uniaxial_stress_along_[1 0 0]": {"strain_%": [-1.0, 0.0, 1.0], "stress_GPa": [-0.99, 0.0, 0.95], "volume_change_per_unit_strain": 0.52, "band_gap_eV": [0.587, 0.608, 0.552], "rise_of_the_valence_top_beyond_its_mean_slope_meV": [39, 0, 36], "what_spin–orbit_coupling_would_add_to_that_rise_meV": [-29, 0, -25], "charge_+2": {"change_in_formation_energy_meV": [137, 0, 8], "the_same_at_the_conduction_band_meV": [95, 0, -104], "mean_distance_from_Ta_to_its_4_nearest_As_Å": [2.482, 2.485, 2.488]}, "charge_+1": {"change_in_formation_energy_meV": [82, 0, -9], "the_same_at_the_conduction_band_meV": [61, 0, -65], "mean_distance_from_Ta_to_its_4_nearest_As_Å": [2.514, 2.518, 2.522]}, "(+2/+1)_above_the_valence_band_eV": [0.093, 0.147, 0.13]}}, "run_times": ["HSE06 relaxation and search for lower states of the perfect supercell, in the DFT code (256 atoms): 104 s on one H200.", "HSE06 relaxation and search for lower states, in the DFT code, 2 runs (256 atoms): 116 to 182 s each on one H100.", "HSE06 relaxations and searches for lower states under strain of the perfect supercell, in the DFT code, 3 runs (256 atoms): 194 to 353 s each on one H200.", "HSE06 relaxations and searches for lower states under strain, in the DFT code, 2 runs (256 atoms): 855 to 1,121 s each on one H100.", "DD-r²SCAN relaxation and search for lower states of the perfect supercell, in the DFT code (256 atoms): 133 s on one H200.", "DD-r²SCAN relaxation and search for lower states, in the DFT code, 2 runs (256 atoms): 147 to 164 s each on one H100.", "r²SCAN relaxation and search for lower states of the perfect supercell, in the DFT code (256 atoms): 312 s on 32 vCPUs (AMD EPYC).", "r²SCAN relaxation and search for lower states, in the DFT code, 2 runs (256 atoms): 925 to 1,226 s each on 32 vCPUs (AMD EPYC 9755)."]}